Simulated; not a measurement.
{"material": "I4₁/amd In₂S₃(001) on Pca2₁ Bi₂WO₆(010)", "family": "junctions of semiconductors and insulators", "design": {"substrate": "Bi2WO6", "film": "In2S3", "fit": 1}, "method": "Our DFT code. r²SCAN+rVV10 with PAW at 480 eV and a dipole correction, on two stoichiometric slabs that meet at one interface, in vacuum. A metal's slab is about 12 Å thick, and another's about 18 to 22 Å, or less in the densest crystals. The learned potential PET-MAD, with D3, thins the strained film, relaxes each slab's far face, and searches the placings of a few stored endings. It moves a magnetic metal, and some other magnets, only as a whole, and those thin as a usual metal does. For up to three pairs of endings, DFT then relaxes up to 6 Å on each side of the interface, with the rest of the film rigid, and the same atoms of each slab alone. The values are those of the pair with the highest work of separation less the cost of its two cuts, which is the potential's less what the bare slabs gain in DFT. Band edges are the unstrained bulk crystals' in HSE06, plus spin–orbit shifts from r²SCAN in VASP where an element is as heavy as Cu (in a magnet, only with Se, Br, Te or I). They are lined up by the atoms' potentials in each slab's middle, and followed to the interface along any field there. Where a metal's carriers enter r²SCAN's own bands, they are read just behind the relaxed atoms. The crystals were relaxed once beforehand in VASP's r²SCAN+rVV10, and PET-MAD ranked their faces.", "check_against_measurements": {"summary": "The valence offsets were compared with published measurements on 103 pairs, whatever face was measured, and the conduction offsets on 40, many of them derived from measured gaps. They were 0.91 and 0.93 eV off (root mean square). Half of the valence offsets were within 0.38 eV, but 19 missed by over 1 eV, and the worst by 3.9 eV. Sorted afterwards, those with a face that is said to be made neutral by a partly filled plane, or with a warning of a field, did no better than predicting no change, and those with a gap of over 6 eV were about 1.2 eV off. The work and the dipole are unchecked. About a fifth of the library was added after this comparison: most of its magnets, ordered alloys and semimetals, every crystal of over 24 atoms, and those with Pr, Nd or a noble gas.", "properties": {"valence offset": {"bar": "missed, with a mean error in a change of 0.92 eV, against a bar of 0.35 and 1.76 for predicting no change", "least_change_taken_as_resolved": "0.95 eV"}, "conduction offset": {"bar": "missed, with a mean error in a change of 0.70 eV, against a bar of 0.35 and 1.42 for predicting no change", "least_change_taken_as_resolved": "0.95 eV"}}}, "known_limit": "Our DFT code often warns that a k-mesh, which is shifted off Γ, lacks the crystal's symmetry. For 107 bulk crystals with that warning, the HSE06 gaps were within 0.1 eV of VASP's. Its effect on the slabs is untested.", "no_result": "The band edges of bulk Bi₂WO₆ couldn't be calculated, so no DFT was run on the interface. The electrons did not reach self-consistency.", "run_times": ["r²SCAN+rVV10 potentials and edges of a bulk crystal in our DFT code, 2 runs (36 to 40 atoms): 12 to 16 s each on 16 vCPUs (AMD EPYC).", "HSE06 band edges of a bulk crystal in our DFT code, 2 runs (36 to 40 atoms): 16 to 23 s each on 60 vCPUs (AMD EPYC).", "structure search with the learned potential PET-MAD and D3 (204 atoms): 1,109 s on 16 vCPUs (AMD EPYC)."]}